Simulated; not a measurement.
{"formula": "Ge3O4", "space_group": "P4_2/mbc", "property": "Bader charges", "method": {"name": "r²SCAN, with Bader's analysis of the density", "program": "our DFT code", "known_error": "In our tests on over 100 crystals, our DFT code's and VASP's mean charges of an element differed by 0.01 e in the median, and by about 0.3 e at most, in perchlorates, where our DFT code's match a calculation with all the electrons."}, "notes": ["Sites are numbered by element in the order of the structure's list, and are given only where an element's atoms differ by 0.05 e or more.", "A Bader charge is not an oxidation state: in a salt it's usually smaller, and in an alloy it also counts how the atoms share the space.", "Our own script averages the atoms' charges, and gives any maximum of the density on a bond between two like atoms of a non-metal or metalloid to those atoms.", "The remaining notes are on the crystal's structure and ground state.", "The gap in r²SCAN is typically 20 to 30% too narrow, by our tests."], "caution": "The crystal's structure or ground state is in some doubt; see the notes after the results.", "structure": {"cell": {"a": 8.042, "c": 5.641}, "sites": [["Ge", "4d", 0, 0.5, 0.25], ["Ge", "8h", 0.1479, 0.1674, 0], ["O", "8g", 0.3318, 0.8318, 0.25], ["O", "8h", 0.1023, 0.6203, 0]], "relaxed_in": "r²SCAN", "starting_structure": "a guess, made by putting other elements into another crystal's structure, and relaxing or resizing it with learned potentials"}, "values": {"mean_charges_e": {"Ge": 1.74, "O": -1.31}, "charges_of_unlike_sites_e": {"Ge1": 2.53, "Ge2": 1.35}, "mean_basin_volumes_Å3": {"Ge": 13.9, "O": 12.4}}, "ground_state": {"method": "r²SCAN", "program": "our DFT code", "energy_above_hull_meV_per_atom": 100, "magnetic_order": "none"}, "notes_on_the_results": {"notes": ["The remaining notes are on the crystal's structure and ground state.", "Learned potentials relaxed some other structures of this formula and put them higher, and DFT didn't calculate them, so one may still be lower."]}, "run_times": {"this_property": ["Our DFT code, r²SCAN single point with Bader charges (28 atoms, 175 k-points): 14 s on 16 vCPUs (AMD EPYC)."]}}